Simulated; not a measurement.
{"formula": "Zr10Ga6C", "space_group": "P-31m", "property": "plasma frequency and Fermi velocity", "method": {"name": "r²SCAN", "program": "The DFT code and BoltzTraP2 26.3.1", "known_error": "In our tests on 28 metals, its plasma frequencies missed the measured ones by 13% in the median and were mostly too high, most of all in the magnets Fe and FeSn, at 1.7 and 2.6 times the measured."}, "notes": ["BoltzTraP2 interpolated the bands from 591 irreducible k-points. The sums over the Fermi surface are at 300 K, without spin–orbit coupling. The plasma frequency is Drude's, unscreened. All electrons are taken to have one mean free path λ, which isn't calculated. Correlations that make electrons heavier are left out."], "values": {"plasma_frequency_eV": 2.33, "rms_fermi_velocity_1e5_m_per_s": 2.33, "resistivity_times_mean_free_path_1e-16_ohm_m2": 24.1, "lowest_plasma_frequency_eV": 1.68, "highest_plasma_frequency_eV": 3.26, "resistivity_times_mean_free_path_along_best_axis_1e-16_ohm_m2": 12.8, "resistivity_times_mean_free_path_along_worst_axis_1e-16_ohm_m2": 43.1}, "structure": {"cell": {"a": 8.113, "c": 5.736}, "sites": [["Zr", "2c", "1/3", "2/3", 0], ["Zr", "2d", "1/3", "2/3", 0.5], ["Zr", "6k", 0.234, 0, 0.2382], ["Ga", "6k", 0.3965, 0, 0.7462], ["C", "1a", 0, 0, 0]], "relaxed_in": "r²SCAN", "starting_structure": "a guess, made by putting other elements into another crystal's structure, and relaxing or resizing it with learned potentials"}, "ground_state": {"method": "r²SCAN", "program": "dft", "energy_above_hull_meV_per_atom": 2, "magnetic_order": "none"}, "notes_on_the_results": {"notes": ["The plasma frequency is 1.68 eV in the ab plane and 3.26 along c, with a root mean square of 2.33.", "The resistivity times λ is 43.1 × 10⁻¹⁶ Ω m² in the ab plane and 12.8 along c, with a harmonic mean of 24.1."]}, "run_times": {"this_property": ["r²SCAN single point with band energies, 7 runs (17 atoms, 175 k-points): from 9 s (bands at 95 k-points) to 47 s (bands at 591 k-points) on 16 vCPUs (AMD EPYC), summing to 2.7 min.", "BoltzTraP2, band interpolation and Boltzmann transport, 4 runs (17 atoms, 10 bands): from 3 s (44 irreducible k-points) to 5 s (591 irreducible k-points) on 4 vCPUs (AMD EPYC), summing to 15 s.", "Together these used 44 vCPU-minutes."]}}